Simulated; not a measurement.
{"series": "Wet etching by two HF, with 3 further water molecules: SiF₃ bound to another Si through O", "what_changes": "the group that leaves", "about": "These values are gathered from the members' own records, and the series may have further members that aren't given here. A pair of members is compared in the methods that have both. The methods disagree on it if two put it in opposite orders, each by more than any stated margin, and it's otherwise too close to tell if one is within that margin. Signs are counted likewise. A percentage is null where the mean size is within the margin. Agreement between methods doesn't show that they're right.", "quantities": [{"quantity": "the free-energy barrier at 25 °C, in kJ/mol, as the largest rise from the separate reactants, their complex or an intermediate", "methods_and_checks": ["Each cluster is a free molecule, whose name gives the bond that breaks after a dash, or as atoms 1 and 2 of its SMILES, and one step's rate isn't a film's etch rate. The functionals' values are def2-TZVPD single points by PySCF 2.15.1, in SMD water unless another continuum is named, on B3LYP-D4's structures, which a learned potential proposed, and with B3LYP-D4's vibrations. Any CCSD(T) is Psi4 1.11's DLPNO, with MP2's correction to the basis limit and ωB97M-V's solvation. The separate reactants are the cluster alone, and the etchant with its waters, each at 1 mol/L but for water, which is pure. Every method's barrier is along the path whose top is the lowest found by ωB97M-V, though it may start from a minimum beside that path, and every method's highest free energy is on that same path, which needn't be the lowest by the other methods. These calculations missed their check against measurements. ωB97M-V's barriers are 13 kJ/mol (17%) off on average for molecules in water, and order 49 of 53 clearly different pairs rightly, but its differences are about as far off as the measured ones are large. Against films' etch rates it's 27 kJ/mol (30%) off for Si, Ge and their compounds, and 44 (54%) too low for metals' oxides. It orders only 24 of 35 clear pairs of films rightly, and wrongly makes nitride faster than silica in dilute HF, and Ge slower than Si in H₂O₂.", "The etchant's parts start together, and the cost of bringing them together from a dilute bath is left out."], "members": [{"member": "SiF₃–OSiH₃", "note": "Associative. Its zero leaves out the coming together of HF and HF from a dilute bath, whose free energy is +4 kJ/mol by ωB97M-V at 1 mol/L, from three waters round each.", "ωB97M-V": 28.5, "PBE0-D3(BJ)": 39.5, "r²SCAN-D4": 22.1, "LC-ωPBE-D3(BJ)": 31.7, "CCSD(T)": 42.3, "ωB97M-V in C-PCM": 51.3}, {"member": "SiF₃–OSi(OH)₃", "note": "Associative. Its zero leaves out the coming together of HF and HF from a dilute bath, whose free energy is +4 kJ/mol by ωB97M-V at 1 mol/L, from three waters round each.", "ωB97M-V": 39.1, "r²SCAN-D4": 34.0, "LC-ωPBE-D3(BJ)": 40.6, "ωB97M-V in C-PCM": 52.7}]}, {"quantity": "the path's highest free energy above the separate reactants at 25 °C, in kJ/mol", "methods_and_checks": ["Each cluster is a free molecule, whose name gives the bond that breaks after a dash, or as atoms 1 and 2 of its SMILES, and one step's rate isn't a film's etch rate. The functionals' values are def2-TZVPD single points by PySCF 2.15.1, in SMD water unless another continuum is named, on B3LYP-D4's structures, which a learned potential proposed, and with B3LYP-D4's vibrations. Any CCSD(T) is Psi4 1.11's DLPNO, with MP2's correction to the basis limit and ωB97M-V's solvation. The separate reactants are the cluster alone, and the etchant with its waters, each at 1 mol/L but for water, which is pure. Every method's barrier is along the path whose top is the lowest found by ωB97M-V, though it may start from a minimum beside that path, and every method's highest free energy is on that same path, which needn't be the lowest by the other methods. These calculations missed their check against measurements. ωB97M-V's barriers are 13 kJ/mol (17%) off on average for molecules in water, and order 49 of 53 clearly different pairs rightly, but its differences are about as far off as the measured ones are large. Against films' etch rates it's 27 kJ/mol (30%) off for Si, Ge and their compounds, and 44 (54%) too low for metals' oxides. It orders only 24 of 35 clear pairs of films rightly, and wrongly makes nitride faster than silica in dilute HF, and Ge slower than Si in H₂O₂.", "The etchant's parts start together, and the cost of bringing them together from a dilute bath is left out."], "members": [{"member": "SiF₃–OSiH₃", "ωB97M-V": 28.5, "PBE0-D3(BJ)": 39.5, "r²SCAN-D4": 22.1, "LC-ωPBE-D3(BJ)": 31.7, "CCSD(T)": 42.3, "ωB97M-V in C-PCM": 51.3}, {"member": "SiF₃–OSi(OH)₃", "ωB97M-V": 39.1, "r²SCAN-D4": 27.3, "LC-ωPBE-D3(BJ)": 40.6, "ωB97M-V in C-PCM": 52.7}]}]}